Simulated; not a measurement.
{"series": "Pairs of P on a site of Si with a defect on a site of N in β-Si3N4, at the charge -2", "what_changes": "the partner", "about": "These values are gathered from the members' own records, and the series may have further members that aren't given here. A pair of members is compared in the methods that have both. The methods disagree on it if two put it in opposite orders, each by more than any stated margin, and it's otherwise too close to tell if one is within that margin. Signs are counted likewise. A percentage is null where the mean size is within the margin. Agreement between methods doesn't show that they're right.", "quantities": [{"quantity": "the relaxation volume with the Fermi level tied to the valence band's edge, in Å³", "methods_and_checks": ["Plane-wave PAW DFT, from supercells' stresses, with each method on its own lattice. Against measurements, and as a share of their mean size, HSE06 missed the volumes of 12 dopants in Si, Ge, GaAs and diamond by 20% on average, the pressure shifts of 16 levels in Si, Ge, GaAs and InP by 19%, and the traceless dipoles of 6 defects in Si and diamond by 26%, with every clear sign right. Most of those levels' shifts are largely the band's own. No other host was checked, and so no oxide or nitride."], "members": [{"member": "C on a site of N", "note": "In the search this pair lay above its separated parts at every Fermi level, so it isn't bound, and would last only while they can't move.", "HSE06": 5.7, "DD-r²SCAN": 5.7, "r²SCAN": 6.0}, {"member": "O on a site of N", "HSE06": 5.3, "DD-r²SCAN": 5.2, "r²SCAN": 5.5}], "agreement": {"margin": 0.7, "all methods": {"on_each_member's_sign": {"agree": 2, "disagree": 0}, "on_each_pair's_order": {"agree": 0, "disagree": 0, "too_close_to_tell": 1}}, "DD-r²SCAN against HSE06": {"on_each_member's_sign": {"agree": 2, "disagree": 0}, "on_each_pair's_order": {"agree": 0, "disagree": 0, "too_close_to_tell": 1}, "mean_difference": -0.05, "mean_absolute_difference_as_percent_of_the_mean_size": 0.9, "mean_absolute_difference_in_changes_between_members_as_percent_of_their_mean_size": null}, "r²SCAN against HSE06": {"on_each_member's_sign": {"agree": 2, "disagree": 0}, "on_each_pair's_order": {"agree": 0, "disagree": 0, "too_close_to_tell": 1}, "mean_difference": 0.25, "mean_absolute_difference_as_percent_of_the_mean_size": 4.5, "mean_absolute_difference_in_changes_between_members_as_percent_of_their_mean_size": null}}}]}